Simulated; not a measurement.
{"series": "Hf2Si (CuAl2 type) with any excess held in solution", "what_changes": "the composition", "about": "These values are gathered from the members' own records, and the series may have further members that aren't given here. A pair of members is compared in the methods that have both. The methods disagree on it if two put it in opposite orders, each by more than any stated margin, and it's otherwise too close to tell if one is within that margin. Signs are counted likewise. A percentage is null where the mean size is within the margin. Agreement between methods doesn't show that they're right.", "quantities": [{"quantity": "the activation energy for carrying Hf through the bulk, in the direction where it's least, in eV", "methods_and_checks": ["Plane-wave DFT, on the structures of each member's meta-GGA, which began from a learned potential's search. PBEsol and RPBE are single points. An activation energy is the slope of the net transport's Arrhenius plot at 300 °C, with dilute defects in equilibrium, and includes their formation. In a compound a tracer's can be lower. This method missed its lab check. The main method differed from the measured values of 12 energies of vacancies' formation and migration by 12% on average; 5 elements' activation energies of self-diffusion by 3% on average; 5 elements' diffusion coefficients at high temperatures by a factor of 6.9 on average (all too low); 7 tracers' activation energies in compounds by 27% on average (5 too high); and 4 tracers' diffusion coefficients in compounds by a factor of 110 on average (all too low). Those are in Al, Co, Cu, Mo, MoSi2, Ni2Si, Ni3Al, NiAl, TiAl and W, and we found no firm value for Ru, Rh or Ir. Only the compounds' tracers were outside our limits. Compounds were taken as exactly stoichiometric, though a slight excess of one element can move their energies by more than these misses."], "members": [{"member": "0.2 at.% more Si", "note": "For the Si antisite with a vacancy: The potential's search left paths untried or unsettled that might be lower.", "r²SCAN": 4.32, "PBEsol": 4.29, "RPBE": 3.88}, {"member": "stoichiometric", "note": "For the Si vacancy: The potential's search left paths untried or unsettled that might be lower in the basal plane.", "r²SCAN": 5.98, "PBEsol": 5.83, "RPBE": 5.35}, {"member": "0.2 at.% more Hf", "note": "For the Si vacancy: The potential's search left paths untried or unsettled that might be lower in the basal plane. For the Hf antisite with a vacancy: The potential's search left paths untried or unsettled that might be lower in the basal plane. For the Hf interstitial: The potential's search left paths untried or unsettled that might be lower. One of its main hops, in some method, has a prefactor that is about a hundredfold or more from our hops' median. We haven't tested whether the harmonic approximation holds there, so what it carries may be far off.", "r²SCAN": 2.57, "PBEsol": 2.43, "RPBE": 2.31}], "agreement": {"margin": 0.05, "all methods": {"on_each_member's_sign": {"agree": 3, "disagree": 0}, "on_each_pair's_order": {"agree": 3, "disagree": 0}}, "PBEsol against r²SCAN": {"on_each_member's_sign": {"agree": 3, "disagree": 0}, "on_each_pair's_order": {"agree": 3, "disagree": 0}, "mean_difference": -0.107, "mean_absolute_difference_as_percent_of_the_mean_size": 2.5, "mean_absolute_difference_in_changes_between_members_as_percent_of_their_mean_size": 3.5}, "RPBE against r²SCAN": {"on_each_member's_sign": {"agree": 3, "disagree": 0}, "on_each_pair's_order": {"agree": 3, "disagree": 0}, "mean_difference": -0.443, "mean_absolute_difference_as_percent_of_the_mean_size": 10.3, "mean_absolute_difference_in_changes_between_members_as_percent_of_their_mean_size": 10.9}}}, {"quantity": "the activation energy for carrying Si through the bulk, in the direction where it's least, in eV", "methods_and_checks": ["Plane-wave DFT, on the structures of each member's meta-GGA, which began from a learned potential's search. PBEsol and RPBE are single points. An activation energy is the slope of the net transport's Arrhenius plot at 300 °C, with dilute defects in equilibrium, and includes their formation. In a compound a tracer's can be lower. This method missed its lab check. The main method differed from the measured values of 12 energies of vacancies' formation and migration by 12% on average; 5 elements' activation energies of self-diffusion by 3% on average; 5 elements' diffusion coefficients at high temperatures by a factor of 6.9 on average (all too low); 7 tracers' activation energies in compounds by 27% on average (5 too high); and 4 tracers' diffusion coefficients in compounds by a factor of 110 on average (all too low). Those are in Al, Co, Cu, Mo, MoSi2, Ni2Si, Ni3Al, NiAl, TiAl and W, and we found no firm value for Ru, Rh or Ir. Only the compounds' tracers were outside our limits. Compounds were taken as exactly stoichiometric, though a slight excess of one element can move their energies by more than these misses."], "members": [{"member": "0.2 at.% more Si", "note": "For the Si antisite with a vacancy: The potential's search left paths untried or unsettled that might be lower.", "r²SCAN": 3.36, "PBEsol": 3.21, "RPBE": 3.13}, {"member": "stoichiometric", "note": "For the Si vacancy: The potential's search left paths untried or unsettled that might be lower in the basal plane.", "r²SCAN": 4.38, "PBEsol": 4.22, "RPBE": 3.99}, {"member": "0.2 at.% more Hf", "note": "For the Si vacancy: The potential's search left paths untried or unsettled that might be lower in the basal plane. For the Hf antisite with a vacancy: The potential's search left paths untried or unsettled that might be lower in the basal plane. For the Hf interstitial: The potential's search left paths untried or unsettled that might be lower. One of its main hops, in some method, has a prefactor that is about a hundredfold or more from our hops' median. We haven't tested whether the harmonic approximation holds there, so what it carries may be far off.", "r²SCAN": 2.08, "PBEsol": 2.12, "RPBE": 1.86}], "agreement": {"margin": 0.05, "all methods": {"on_each_member's_sign": {"agree": 3, "disagree": 0}, "on_each_pair's_order": {"agree": 3, "disagree": 0}}, "PBEsol against r²SCAN": {"on_each_member's_sign": {"agree": 3, "disagree": 0}, "on_each_pair's_order": {"agree": 3, "disagree": 0}, "mean_difference": -0.09, "mean_absolute_difference_as_percent_of_the_mean_size": 3.6, "mean_absolute_difference_in_changes_between_members_as_percent_of_their_mean_size": 8.7}, "RPBE against r²SCAN": {"on_each_member's_sign": {"agree": 3, "disagree": 0}, "on_each_pair's_order": {"agree": 3, "disagree": 0}, "mean_difference": -0.28, "mean_absolute_difference_as_percent_of_the_mean_size": 8.6, "mean_absolute_difference_in_changes_between_members_as_percent_of_their_mean_size": 7.4}}}, {"quantity": "the activation energy for carrying whole formula units through the bulk, in the direction where it's least, in eV", "methods_and_checks": ["Plane-wave DFT, on the structures of each member's meta-GGA, which began from a learned potential's search. PBEsol and RPBE are single points. An activation energy is the slope of the net transport's Arrhenius plot at 300 °C, with dilute defects in equilibrium, and includes their formation. In a compound a tracer's can be lower. This method missed its lab check. The main method differed from the measured values of 12 energies of vacancies' formation and migration by 12% on average; 5 elements' activation energies of self-diffusion by 3% on average; 5 elements' diffusion coefficients at high temperatures by a factor of 6.9 on average (all too low); 7 tracers' activation energies in compounds by 27% on average (5 too high); and 4 tracers' diffusion coefficients in compounds by a factor of 110 on average (all too low). Those are in Al, Co, Cu, Mo, MoSi2, Ni2Si, Ni3Al, NiAl, TiAl and W, and we found no firm value for Ru, Rh or Ir. Only the compounds' tracers were outside our limits. Compounds were taken as exactly stoichiometric, though a slight excess of one element can move their energies by more than these misses."], "members": [{"member": "0.2 at.% more Si", "note": "For the Si antisite with a vacancy: The potential's search left paths untried or unsettled that might be lower.", "r²SCAN": 4.32, "PBEsol": 4.29, "RPBE": 3.88}, {"member": "stoichiometric", "note": "For the Si vacancy: The potential's search left paths untried or unsettled that might be lower in the basal plane.", "r²SCAN": 5.98, "PBEsol": 5.83, "RPBE": 5.35}, {"member": "0.2 at.% more Hf", "note": "For the Si vacancy: The potential's search left paths untried or unsettled that might be lower in the basal plane. For the Hf antisite with a vacancy: The potential's search left paths untried or unsettled that might be lower in the basal plane. For the Hf interstitial: The potential's search left paths untried or unsettled that might be lower. One of its main hops, in some method, has a prefactor that is about a hundredfold or more from our hops' median. We haven't tested whether the harmonic approximation holds there, so what it carries may be far off.", "r²SCAN": 2.57, "PBEsol": 2.43, "RPBE": 2.31}], "agreement": {"margin": 0.05, "all methods": {"on_each_member's_sign": {"agree": 3, "disagree": 0}, "on_each_pair's_order": {"agree": 3, "disagree": 0}}, "PBEsol against r²SCAN": {"on_each_member's_sign": {"agree": 3, "disagree": 0}, "on_each_pair's_order": {"agree": 3, "disagree": 0}, "mean_difference": -0.107, "mean_absolute_difference_as_percent_of_the_mean_size": 2.5, "mean_absolute_difference_in_changes_between_members_as_percent_of_their_mean_size": 3.5}, "RPBE against r²SCAN": {"on_each_member's_sign": {"agree": 3, "disagree": 0}, "on_each_pair's_order": {"agree": 3, "disagree": 0}, "mean_difference": -0.443, "mean_absolute_difference_as_percent_of_the_mean_size": 10.3, "mean_absolute_difference_in_changes_between_members_as_percent_of_their_mean_size": 10.9}}}]}